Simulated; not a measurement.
{"property": "cleavage with guests", "host": "GaN", "host_structure": "wurtzite", "plane": "(1 0 -1 0)", "guest": "Fe between sites", "coverage": "1.51 per nm², which is 1 in 4 of the plane's own cells", "series": ["The cleavage of wurtzite GaN on (1 0 -1 0), with guests between sites, 1 in 4 cells", "The cleavage of wurtzite GaN on (1 0 -1 0), with Fe between sites"], "definition": "The guests lie in an ordered sheet at the cut. The work of separation is the energy to part the crystal at a cut, per unit area, and so is the sum of the two new faces' energies. The rigid one moves the two sides apart with no atom relaxed, and the traction is its slope with the opening. The relaxed work's change for each guest is the guest's energy on the new face less that in the crystal, which is the segregation energy in Rice and Wang's theory of embrittlement. A negative one weakens the crystal. The number of guests is fixed, as in a fast fracture, and every cell is neutral. The relaxed work takes them from their lowest form in the crystal to their lowest on a face, and the rigid one parts the crystal as it has relaxed around them. The rigid values are those of one cut. The cut one layer further along, or one that leaves the guests on the other half, can be weaker. Other defects of the same atoms in the crystal, such as a guest on a host atom's site, with that atom pushed out, weren't searched, and may be lower. The z axis is the plane's normal, so a slab's upper face is (1 0 -1 0).", "method": "r²SCAN in VASP 6.6.1 (a patched build), on 64 sites that are 11.0 Å thick, in a cell of 8.22 × 8.22 Å at 78°, with about 12.5 Å of vacuum once they're apart. The learned potential PET-MAD ranked the plane's cuts, of which r²SCAN's lowest was taken, and searched the clean faces for a reconstruction in this cell. It then relaxed the guest from a grid over the faces and from just under them, and from the crystal's empty spheres and bonds near the cut, in 229 relaxations. r²SCAN relaxed the lowest forms, and every value and structure here is DFT's. In the crystal the plane's lattice and the cell's lean were held, and its height relaxed on the coarser mesh, so the traction at no opening isn't quite zero. The guest started from 9 and 3 μB, which VASP spreads over all its valence electrons, so that its d shell gets under half. Proposed forms in which a layer peels off were left out, since in a metastable crystal they begin another phase. So were clean faces on which the search's heat or hard shakes had put an atom on another element's site, or sunk one metal below another, which takes diffusion. The slab's middle, with 16 of its atoms, was held as in the crystal. The rest was relaxed on 8 k-points, and the energy is on 15 k-points, with Gaussian smearing of 0.1 eV and, where its faces differ, a dipole correction. A relaxation had that only if the slab has a gap and its two vacuum levels differ by over 1 eV. The closed cell has the same points in the plane, and its cut was opened by lengthening its third vector, with fewer points along that as it opens. All values are from plane waves to 600 eV and the PAW datasets Ga_h, N_GW_new and Fe_sv_GW. Stresses were corrected for the basis's Pulay stress. Moments, parallel on each face, were tried on the atoms that lose bonds, in the rigid cut and in any low slab with a gap under 0.6 eV. A magnetic state is given if it's over 4 meV lower, so where moments are just setting in, a traction can be too high by a few per cent of the peak. PBEsol and r²SCAN+rVV10 repeated the key energies, and the traction at r²SCAN's peak, as single points on its structures, strained to their own lattices, but for r²SCAN+rVV10, which is on r²SCAN's. HSE06 repeated the relaxed work on the unstrained structures and 4 k-points, with r²SCAN's change to the finer mesh added. The other functionals had the starting moments of r²SCAN's magnetic states, and tried no others. Bader's charges are from critic2. Neighbours are listed out to 2.38 Å, or to 1.22 times the nearest one's distance if that is more, and gaps are those on the k-mesh. There is no spin–orbit coupling, zero-point motion or temperature.", "known_errors": "Values of this sort haven't been checked against measurements. In a few tests, a finer k-mesh, a thicker slab or single points in a second code, our DFT code, moved a guest's change in the relaxed work by about 0.01 eV, or under 1% of its cell's work. A harder search of 9 random cases moved none by over 0.01 eV. Those forms are included, but a face, or a guest on a site, may have a lower one too. The changes in the rigid work and the traction depend far more on the guest's form, and on how it lies to the cut: with N in AlN, two equally low forms give the first as 0.0 and −1.0 eV. ", "doubts": ["Some of these results are doubtful; see the notes after them."], "change_in_the_relaxed_work_eV_per_guest": {"r2SCAN": -5.19, "PBEsol": -4.01, "r2SCAN+rVV10": -5.08, "HSE06": null}, "agreement_on_that_change": "The methods agree on the sign. They span 1.18 eV, or 25% of their mean size.", "change_in_the_relaxed_work_percent": {"r2SCAN": -33.9, "PBEsol": -27.4, "r2SCAN+rVV10": -29.8, "HSE06": null}, "change_in_the_rigid_work_eV_per_guest": {"r2SCAN": -3.82, "PBEsol": -3.17, "r2SCAN+rVV10": -3.75}, "change_in_the_peak_traction_percent": {"r2SCAN": -17.7, "PBEsol": -16.2, "r2SCAN+rVV10": -16.9}, "agreement_on_the_traction's_change": "The methods agree on the sign. They span 1.5 percentage points, or 9% of their mean size.", "relaxed_work_of_separation_J_per_m2": {"with_guests": {"r2SCAN": 2.46, "PBEsol": 2.58, "r2SCAN+rVV10": 2.9, "HSE06": null}, "clean": {"r2SCAN": 3.71, "PBEsol": 3.55, "r2SCAN+rVV10": 4.13, "HSE06": 3.58}}, "peak_traction_GPa": {"with_guests": {"r2SCAN": 30.8, "PBEsol": 30.2, "r2SCAN+rVV10": 32.0}, "clean": {"r2SCAN": 37.4, "PBEsol": 36.0, "r2SCAN+rVV10": 38.6}}, "cut": {"bonds_broken_in_the_cell": "8 Ga–N of 1.95 Å", "outermost_atoms": "4 Ga + 4 N on both faces", "gap_between_its_atomic_planes_ang": 1.84}, "perfect_crystal_r2SCAN": {"space_group": "P6_3mc (186)", "conventional_cell_to_which_the_indices_refer": {"a_ang": 3.187, "c_ang": 5.192, "gamma": 120.0}, "gap_eV": 2.31, "atoms": [{"element": "Ga", "neighbours_ang": "4 N at 1.950", "bader_charge_e": 1.63}, {"element": "N", "neighbours_ang": "4 Ga at 1.950", "bader_charge_e": -1.63}]}, "guest_in_the_crystal_r2SCAN": {"distance_from_the_cut's_middle_ang": 0.01, "neighbours_ang": "1 N at 1.860, 1 N at 2.043, 1 N at 2.141, 1 Ga at 2.158, 1 Ga at 2.280", "bader_charge_e": 0.36, "moment_muB": 1.87, "expansion_along_the_normal_ang": 0.14, "gap_eV": 0.0, "starts_on_the_coarser_mesh": [{"start": "one of the search's, from 9 μB on the guest", "energy_eV": 0.05, "distance_from_the_cut's_middle_ang": 0.17, "neighbours_ang": "1 N at 1.911, 2 N at 2.053, 2 Ga at 2.190", "moment_muB": 1.89}, {"start": "one of the search's, from 3 μB on the guest", "energy_eV": 0.05, "distance_from_the_cut's_middle_ang": 0.18, "neighbours_ang": "1 N at 1.907, 2 N at 2.056, 2 Ga at 2.190", "moment_muB": 1.89}, {"start": "one of the search's, from 9 μB on the guest", "ended": "as the one given"}, {"start": "a shake of the best", "energy_eV": 0.0}], "structure": {"cell_ang": [[6.375, -5.192, 0.0], [6.375, 5.192, 0.0], [0.0, 0.0, 11.182]], "atoms_ang": ["Ga 0.015 -0.003 0.935", "N 0.016 -1.955 0.916", "Ga 1.576 -2.584 1.914", "N 1.615 -4.541 1.874", "Ga 1.592 -0.006 3.734", "N 1.566 -1.960 3.769", "Ga 3.182 -2.594 4.662", "N 3.191 -4.552 4.669", "Ga 3.186 -0.011 6.504", "N 3.184 -1.972 6.511", "Ga 4.801 -2.612 7.402", "N 4.781 -4.571 7.447", "Ga 4.766 0.040 9.281", "N 4.895 -1.933 9.194", "Ga 6.447 -2.699 10.196", "N 6.385 -4.624 10.240", "Ga 3.175 0.113 0.998", "N 3.173 -1.820 1.297", "Ga 4.815 -2.691 2.031", "N 4.790 -4.611 1.898", "Ga 4.791 -0.003 3.728", "N 4.823 -1.964 3.807", "Ga 6.416 -2.608 4.686", "N 6.382 -4.559 4.675", "Ga 6.370 -0.015 6.504", "N 6.403 -1.969 6.511", "Ga 7.983 -2.621 7.438", "N 7.972 -4.578 7.450", "Ga 7.907 -0.071 9.278", "N 7.987 -2.002 9.283", "Ga 9.570 -2.582 10.245", "N 9.536 -4.532 10.250", "Ga 6.392 0.047 0.943", "N 6.426 -1.929 0.920", "Ga 7.987 -2.560 1.876", "N 7.938 -4.504 1.897", "Ga 7.976 0.005 3.732", "N 7.985 -1.949 3.727", "Ga 9.569 -2.605 4.654", "N 9.565 -4.564 4.658", "Ga 9.557 -0.011 6.514", "N 9.563 -1.968 6.505", "Ga 11.150 -2.601 7.438", "N 11.151 -4.552 7.431", "Ga 11.167 -0.043 9.286", "N 11.160 -1.986 9.294", "Ga 12.738 -2.601 10.245", "N 12.748 -4.551 10.247", "Ga 9.566 0.008 0.917", "N 9.582 -1.952 0.923", "Ga 11.177 -2.553 1.880", "N 11.190 -4.489 1.909", "Ga 11.161 -0.018 3.758", "N 11.156 -1.959 3.737", "Ga 12.735 -2.607 4.667", "N 12.755 -4.561 4.666", "Ga 12.753 -0.012 6.517", "N 12.727 -1.964 6.502", "Ga 14.315 -2.621 7.386", "N 14.333 -4.576 7.443", "Ga 14.367 -0.033 9.299", "N 14.284 -1.989 9.225", "Ga 15.814 -2.790 10.008", "N 15.897 -4.685 10.191", "Fe 4.504 -1.696 0.004"]}}, "guest_on_a_face_r2SCAN": {"face": "upper", "height_over_the_host's_outermost_atom_ang": -2.21, "neighbours_ang": "1 N at 1.918, 2 N at 1.935", "bader_charge_e": 1.14, "moment_muB": 3.42, "slab_gap_eV": 1.35, "ionisation_energy_of_the_highest_filled_level_which_may_be_a_surface_state_eV": {"upper_face": 5.08, "lower_face": 5.17}, "moment_muB_per_cell": 4.0, "starts_on_the_coarser_mesh": [{"start": "one of the search's, from 9 μB on the guest", "energy_eV": 1.24, "face": "upper", "height_over_the_host's_outermost_atom_ang": 1.24, "neighbours_ang": "2 N at 2.002", "moment_muB": 2.94}, {"start": "one of the search's, from 3 μB on the guest", "energy_eV": 1.25, "face": "upper", "height_over_the_host's_outermost_atom_ang": 1.24, "neighbours_ang": "2 N at 2.001", "moment_muB": 2.94}, {"start": "one of the search's, from 9 μB on the guest", "ended": "as the one given"}, {"start": "the search's lowest, with the guest and a nearby Ga exchanged, from 9 μB on the guest", "energy_eV": 0.0}, {"start": "a shake of the best", "energy_eV": 0.0}], "structure": {"cell_ang": [[6.375, -5.192, 0.0], [6.375, 5.192, 0.0], [0.0, 0.0, 21.7]], "atoms_ang": ["Ga 0.000 -0.175 6.526", "N 0.000 -1.970 6.280", "Ga 1.594 -2.590 7.077", "N 1.594 -4.542 7.153", "Ga 1.594 -0.029 9.058", "N 1.594 -1.973 9.020", "Ga 3.188 -2.597 9.930", "N 3.188 -4.552 9.930", "Ga 3.188 -0.001 11.771", "N 3.188 -1.956 11.771", "Ga 4.777 -2.625 12.640", "N 4.778 -4.565 12.685", "Ga 4.754 0.007 14.576", "N 4.794 -1.942 14.548", "Ga 6.375 -2.784 15.165", "N 6.375 -4.574 15.415", "Ga 3.188 -0.175 6.525", "N 3.188 -1.970 6.280", "Ga 4.782 -2.590 7.078", "N 4.781 -4.542 7.155", "Ga 4.781 -0.028 9.056", "N 4.782 -1.973 9.020", "Ga 6.375 -2.597 9.930", "N 6.375 -4.552 9.930", "Ga 6.375 -0.001 11.771", "N 6.375 -1.956 11.771", "Ga 7.973 -2.625 12.640", "N 7.973 -4.565 12.685", "Ga 7.996 0.007 14.576", "N 7.956 -1.942 14.548", "Ga 9.555 -2.756 15.186", "N 9.575 -4.558 15.447", "Ga 6.375 -0.175 6.524", "N 6.375 -1.971 6.279", "Ga 7.969 -2.590 7.078", "N 7.969 -4.542 7.155", "Ga 7.969 -0.028 9.056", "N 7.968 -1.973 9.020", "Ga 9.563 -2.597 9.930", "N 9.563 -4.552 9.930", "Ga 9.563 -0.001 11.771", "N 9.563 -1.956 11.771", "Ga 11.165 -2.603 12.672", "N 11.163 -4.562 12.688", "Ga 11.144 -0.005 14.632", "N 11.105 -1.936 14.532", "Ga 12.750 -4.756 17.414", "N 12.750 -4.597 15.484", "Ga 9.563 -0.175 6.525", "N 9.562 -1.970 6.280", "Ga 11.156 -2.590 7.077", "N 11.156 -4.542 7.153", "Ga 11.157 -0.029 9.058", "N 11.156 -1.973 9.020", "Ga 12.750 -2.597 9.930", "N 12.750 -4.552 9.930", "Ga 12.750 -0.001 11.771", "N 12.750 -1.956 11.771", "Ga 14.335 -2.603 12.672", "N 14.336 -4.562 12.688", "Ga 14.355 -0.005 14.632", "N 14.395 -1.936 14.532", "Ga 15.945 -2.756 15.186", "N 15.925 -4.558 15.447", "Fe 12.750 -2.699 15.208"]}}, "clean_slab_r2SCAN": {"slab_gap_eV": 1.92, "ionisation_energy_of_the_highest_filled_level_which_may_be_a_surface_state_eV": 5.81, "largest_move_from_the_crystal's_sites_ang": 0.32}, "rigid_opening_with_guests_r2SCAN": {"columns": ["opening_ang", "energy_J_per_m2", "traction_GPa", "gap_eV", "largest_moment_muB"], "rows": ["0 | 0.0 | 0.28 | 0.0 | 1.87", "0.25 | 0.415 | 27.1 | 0.0 | 2.01", "0.45 | 1.002 | 30.8 | 0.0 | 2.14", "0.65 | 1.603 | 28.6 | 0.0 | 2.3", "0.9 | 2.251 | 22.9 | 0.0 | 2.55", "1.4 | 3.093 | 11.2 | 0.0 | 2.88", "2.2 | 3.615 | 3.6 | 0.0 | 2.92", "apart | 3.855 | – | 0.0 | 2.92"]}, "rigid_opening_clean_r2SCAN": {"columns": ["opening_ang", "energy_J_per_m2", "traction_GPa", "gap_eV"], "rows": ["0 | 0.0 | 0.19 | 2.31", "0.25 | 0.491 | 32.5 | 2.12", "0.45 | 1.204 | 37.4 | 1.92", "0.65 | 1.931 | 35.0 | 1.71", "0.9 | 2.73 | 28.5 | 1.45", "1.4 | 3.792 | 15.0 | 1.02", "2.2 | 4.479 | 4.8 | 0.72", "apart | 4.778 | – | 0.74"]}, "notes_on_the_results": {"doubts": ["HSE06 gave no result with the guests. Our computing time ended before its runs did.", "On the face the guest has taken the site of one of the host's Ga atoms, and pushed that out, so the change in the relaxed work includes that exchange."]}, "run_times": ["r²SCAN relaxation of the crystal, in VASP (4 atoms): 266 s on 16 vCPUs (AMD EPYC).", "a search of cuts and their faces on the learned potential PET-MAD (16 atoms): 116 s on 16 vCPUs (AMD EPYC).", "r²SCAN relaxation of a slab, in VASP (16 atoms): 957 s on 16 vCPUs (AMD EPYC).", "r²SCAN relaxation of a slab, from a shake, in VASP (16 atoms): 682 s on 16 vCPUs (AMD EPYC).", "a search of faces in a wider cell on the learned potential PET-MAD (64 atoms): 796 s on 16 vCPUs (AMD EPYC).", "r²SCAN relaxation of a slab, in VASP, 11 runs (64 to 65 atoms): 1,325 to 13,851 s each on 32 vCPUs (AMD EPYC).", "r²SCAN relaxation of a slab, from a shake, in VASP, 2 runs (64 to 65 atoms): 5,684 to 18,155 s each on 32 vCPUs (AMD EPYC).", "a search of a guest's sites on the learned potential PET-MAD (64 atoms): 439 s on 16 vCPUs (AMD EPYC).", "r²SCAN single point of the closed cell, in VASP, 5 runs (64 to 65 atoms): 371 to 11,972 s each on 32 vCPUs (AMD EPYC, Intel Xeon).", "r²SCAN single point of a slab, in VASP, 6 runs (64 to 65 atoms): 1,349 to 14,921 s each on 32 vCPUs (AMD EPYC, Intel Xeon).", "r²SCAN single point of a partly opened cut, in VASP, 12 runs (64 to 65 atoms): 931 to 23,316 s each on 32 vCPUs (AMD EPYC, Intel Xeon).", "PBEsol relaxation of the crystal, in VASP (4 atoms): 34 s on 16 vCPUs (AMD EPYC).", "PBEsol single point of the closed cell, in VASP, 2 runs (64 to 65 atoms): 658 to 3,685 s each on 32 vCPUs (AMD EPYC).", "PBEsol single point of a slab, in VASP, 4 runs (64 to 65 atoms): 1,044 to 3,548 s each on 32 vCPUs (AMD EPYC, Intel Xeon).", "PBEsol single point of a partly opened cut, in VASP, 2 runs (64 to 65 atoms): 614 to 3,847 s each on 32 vCPUs (AMD EPYC).", "r²SCAN+rVV10 single point of the closed cell, in VASP, 2 runs (64 to 65 atoms): 1,183 to 8,553 s each on 32 vCPUs (AMD EPYC).", "r²SCAN+rVV10 single point of a slab, in VASP, 4 runs (64 to 65 atoms): 1,398 to 9,189 s each on 32 vCPUs (AMD EPYC, Intel Xeon).", "r²SCAN+rVV10 single point of a partly opened cut, in VASP, 2 runs (64 to 65 atoms): 1,674 to 8,594 s each on 32 vCPUs (Intel Xeon).", "HSE06 single point of the closed cell, in VASP, 2 runs (64 to 65 atoms): 3,722 to 30,460 s each on 32 vCPUs (AMD EPYC).", "HSE06 single point of a slab, in VASP (64 atoms): 10,898 s on 32 vCPUs (AMD EPYC).", "a search of a guest's sites under the faces on the learned potential PET-MAD (64 atoms): 63 s on 16 vCPUs (AMD EPYC).", "r²SCAN trial of moments, in VASP, 6 runs (65 atoms): 3,714 to 6,450 s each on 32 vCPUs (AMD EPYC, Intel Xeon).", "a search of a guest's sites in the crystal on the learned potential PET-MAD (64 atoms): 159 s on 16 vCPUs (Intel Xeon).", "r²SCAN relaxation of the crystal with its guest, in VASP, 6 runs (65 atoms): 5,096 to 17,348 s each on 32 vCPUs (AMD EPYC).", "r²SCAN relaxation of the crystal with its guest, from a shake, in VASP (65 atoms): 7,627 s on 32 vCPUs (Intel Xeon).", "a single point, in VASP, with no result as it passed its time limit: 36,004 s on 32 vCPUs (AMD EPYC)."]}